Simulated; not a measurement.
{"title": "Diffusion of Be through Ta₄N₅, as an interstitial", "series": ["Be in conducting nitrides, between the sites", "Guests in Ta₄N₅, between the sites"], "method": "Plane-wave PAW DFT in our DFT code, in a neutral periodic cell of the ideal crystal, of fixed size, at 0 K, with no zero-point energy or spin–orbit coupling. The learned potentials PET-MAD-S 1.6 and PET-OMat-S 1.0 proposed starting structures, and give none of the values. r²SCAN relaxed them with quicker settings: a 2×2×2 k-mesh, a smearing of 0.2 eV, coarser grids, larger cores for a host's late metals, and plane waves that fade out around 390 eV. r²SCAN's energies are single points at those structures, on a 5×5×5 mesh (interpolated from a coarser one) with that cutoff at 510 eV and a search for lower electronic and magnetic states, and are extrapolated from a smearing of 0.1 eV to none. PBEsol, RPBE and optB86b-vdW gave single points on the coarse mesh, with spin only where r²SCAN has moments and with those structures stretched to each one's own lattice, and take r²SCAN's correction for the mesh. Tantalum has 13 valence electrons.", "search": "As the barrier was high, each potential first led a narrow search of its own. Since a low form had been set aside, a wider search let a displaced atom go about 6.2 Å from the guest, in place of 4.7. That one is kept. In it the potential found 29 forms and tried 107 paths between them. Over all the searches, r²SCAN made 83 relaxations, screened the saddles that could matter by single points, and made 105 climbing-image elastic bands, from bent starts. No saddle's vibrations were calculated. The search lets the guest push out a host atom that stays near, but adds no other defect to the ideal crystal. This is diffusion through the perfect lattice, while in a real film grain boundaries are often much faster.", "definitions": "The migration barrier is the highest saddle of the lowest path found on which the guest can travel without end, over the defect's lowest form. The highest saddle over the guest's own element is the solution energy plus the barrier. The guest comes from hexagonal close-packed Be. A relaxation volume is by how much the defect would swell the crystal at a fixed shape (which the bulk modulus also assumes), and directions are on the conventional cell's three axes.", "known_errors": "Interstitials' barriers in compounds haven't been checked against measurements. In tests, a final mesh 1.6 times as dense moved 9 barriers by 0.01 eV on average (0.4% of their size, and 0.03 eV at most), and 21 vacancies' formation energies by 0.03 eV on average (1.4% of their size, and 0.13 eV at most). Cells of twice the size moved 14 barriers by 0.09 eV on average (3.0% of their size, and 0.39 eV at most), and 12 vacancies' formation energies by 0.07 eV on average (2.3% of their size, and 0.29 eV at most). VASP in our DFT code's place moved 7 barriers by 0.01 eV on average (0.3% of their size, and 0.02 eV at most), and 4 vacancies' formation energies by 0.01 eV on average (0.3% of their size, and 0.02 eV at most). The search can miss a lower path or form. Of 53 routes that a test searched again, twice as hard and with other potentials, 4 ended with a saddle or a resting form over 0.1 eV lower, and 2 with one that much higher, by up to 23% of the barrier. ", "host": {"name": "Ta₄N₅", "structure": "rock salt with ordered vacancies on a fifth of the metal sites", "space_group": "I4/m (87)", "r²SCAN lattice constants, Å": [6.864, 6.864, 4.267], "r²SCAN bulk modulus, GPa": 311, "supercell": "135 sites, at least 12.6 Å from their images", "formation energy, eV per atom": {"r²SCAN": -1.26, "PBEsol": -1.26, "RPBE": -0.89, "optB86b-vdW": -1.26}, "r²SCAN mean Bader charges, e": {"Ta": 2.19, "N": -1.75}, "r²SCAN chemical potentials, in eV from the pure elements'": {"Ta-rich": {"Ta": 0.0, "N": -2.27}, "N-rich (where Ta vacancies cost nothing)": {"Ta": -1.96, "N": -0.7}}}, "values": {"migration barrier, eV": {"r²SCAN": 4.58, "PBEsol": 4.96, "RPBE": 4.4, "optB86b-vdW": 4.74}, "solution energy, eV": {"r²SCAN": 0.83, "PBEsol": 0.61, "RPBE": 0.98, "optB86b-vdW": 0.61}, "highest saddle over the guest's own element, eV": {"r²SCAN": 5.41, "PBEsol": 5.57, "RPBE": 5.38, "optB86b-vdW": 5.35}, "directions": "That barrier is for travel along [0 0 1] or any equivalent.", "migration barrier in all three dimensions (an upper bound), eV": {"r²SCAN": 4.65, "PBEsol": 5.04, "RPBE": 4.4, "optB86b-vdW": 4.81}, "agreement": "r²SCAN, PBEsol, RPBE and optB86b-vdW put the migration barrier from 4.40 to 4.96 eV, a spread of 12% of r²SCAN's value."}, "rates": {"about": "Each is log₁₀ of a rate in s⁻¹, as ν exp(−E/kT) with that functional's energy. ν is 3.8 THz, the frequency in a sine-shaped well of the limiting hop's r²SCAN height, length and mass. That leaves out the entropy and the number of equivalent hops, which can add two or more decades, and an error of 0.1 eV is 0.75 decades at 400 °C.", "one interstitial's passages over the highest saddle": {"100 °C": {"r²SCAN": -49.3, "PBEsol": -54.5, "RPBE": -46.9, "optB86b-vdW": -51.4}, "400 °C": {"r²SCAN": -21.7, "PBEsol": -24.6, "RPBE": -20.4, "optB86b-vdW": -22.9}, "800 °C": {"r²SCAN": -8.9, "PBEsol": -10.7, "RPBE": -8.1, "optB86b-vdW": -9.7}}}, "the lowest form, in r²SCAN": {"form": "The guest lies off the sites, 1.9 Å from the nearest.", "guest's nearest atoms' distances, Å": {"N": [1.72, 1.73, 1.79]}, "guest's Bader charge, e": 1.74, "guest's Bader volume, Å³": 1.7, "guest's moment, μB": 0.0, "relaxation volume, Å³": 2.1, "atoms around the guest (x y z from it, Å)": "N -1.51 0.80 -0.22; N -0.17 -1.70 -0.22; N 0.39 0.21 1.73; N 0.43 0.24 -2.32; N 1.05 2.32 -0.24; N 2.52 -0.39 -0.24; Ta -0.35 -1.78 2.00; Ta -2.37 -1.32 -0.24; Ta -1.57 1.03 1.98; Ta -0.32 -1.72 -2.44; Ta -1.52 1.00 -2.43; Ta 2.39 -0.49 1.94; Ta 1.18 2.19 1.93; Ta -1.08 2.99 -0.24; Ta 1.97 -2.51 -0.24; N -2.38 -1.07 1.87; Ta 2.38 -0.49 -2.41; Ta 1.18 2.19 -2.40; N -2.37 -1.06 -2.34"}, "the highest saddle, in r²SCAN": {"on a hop in which": "an atom of Ta moves 2.86 Å", "that atom's nearest atoms' distances, Å": {"N": [1.97, 1.98, 2.11, 2.12]}, "guest's nearest atoms' distances, Å": {"N": [1.7, 1.73, 1.8, 2.12]}, "guest's Bader charge, e": 1.74, "guest's Bader volume, Å³": 1.7, "guest's moment, μB": 0.0, "relaxation volume, Å³": 10.0, "atoms around the guest (x y z from it, Å)": "N 0.67 0.06 -1.56; N -1.53 0.81 0.12; N -0.13 -1.79 0.13; N 0.47 0.19 2.06; N 1.16 2.35 0.14; Ta -2.30 -1.28 0.01; N 2.69 -0.41 0.15; Ta -0.37 -1.88 -2.04; Ta -1.50 0.99 2.26; Ta -0.29 -1.77 2.30; Ta -1.03 2.96 0.04; Ta -0.34 0.93 -3.00; Ta 2.05 -2.53 0.08; N -2.32 -1.11 -2.04; Ta 1.22 2.14 2.19; Ta 2.61 -0.62 -2.00; N -2.31 -1.09 2.18; Ta 2.46 -0.52 2.27; Ta 1.50 2.43 -1.90"}, "path": {"about": "Energies here are r²SCAN's with the quicker settings, over form A, which is the lowest with the final ones. These hops can be repeated without end, and each round advances the guest by 4.27 Å along [0 0 1] on average.", "forms": {"A": {"energy, eV": 0.0, "form": "The guest lies off the sites, 1.9 Å from the nearest."}, "B": {"energy, eV": 0.81, "form": "The guest lies off the sites, 1.64 Å from the nearest. Empty or shared site: Ta (2.2 Å from the guest). An atom of Ta (3.8 Å from the guest) lies off the sites, 2.16 Å from an atom of N."}, "C": {"energy, eV": 0.62, "form": "The guest lies off the sites, 0.72 Å from the nearest. Empty or shared site: Ta (0.7 Å from the guest). An atom of Ta (3.2 Å from the guest) lies off the sites, 2.17 Å from an atom of N."}, "D": {"energy, eV": 0.82, "form": "The guest is on a site of Ta, 0.62 Å from its centre. An atom of Ta (3.5 Å from the guest) lies off the sites, 2.14 Å from an atom of N."}, "E": {"energy, eV": 0.75, "form": "The guest lies off the sites, 0.76 Å from the nearest. Empty or shared site: Ta (0.8 Å from the guest). An atom of Ta (3.7 Å from the guest) lies off the sites, 2.14 Å from an atom of N."}, "F": {"energy, eV": 1.11, "form": "The guest lies off the sites, 1.73 Å from the nearest. Empty or shared site: Ta (2.3 Å from the guest). An atom of Ta (4.7 Å from the guest) lies off the sites, 2.09 Å from an atom of N."}, "G": {"energy, eV": 3.39, "form": "The guest lies off the sites, 1.73 Å from the nearest. Empty or shared sites: Ta (2.3 Å from the guest), Ta (5.2 Å from the guest). An atom of Ta (3.9 Å from the guest) lies off the sites, 1.92 Å from an atom of N. An atom of Ta (4.8 Å from the guest) lies off the sites, 2.13 Å from an atom of N."}, "H": {"energy, eV": 2.03, "form": "The guest lies off the sites, 1.7 Å from the nearest. Empty or shared sites: Ta (2.3 Å from the guest), Ta (5.2 Å from the guest). An atom of Ta (4.4 Å from the guest) lies off the sites, 2.01 Å from an atom of N. An atom of Ta (4.5 Å from the guest) lies off the sites, 2.02 Å from an atom of N."}}, "hops": [{"from": "A", "to": "B", "in which": "an atom of Ta moves 2.86 Å", "top, eV": 4.48}, {"from": "B", "to": "C", "in which": "the guest moves 1.75 Å", "top, eV": 1.11}, {"from": "C", "to": "D", "in which": "the guest moves 0.63 Å", "top, eV": 0.82}, {"from": "D", "to": "E", "in which": "the guest moves 0.78 Å", "top, eV": 0.9}, {"from": "E", "to": "F", "in which": "the guest moves 1.57 Å", "top, eV": 1.27}, {"from": "F", "to": "G", "in which": "an atom of Ta moves 1.54 Å", "top, eV": 3.58}, {"from": "G", "to": "H", "in which": "an atom of Ta moves 1.61 Å", "top, eV": 3.87}, {"from": "H", "to": "G", "in which": "an atom of Ta moves 1.61 Å", "top, eV": 3.87}, {"from": "G", "to": "F", "in which": "an atom of Ta moves 1.54 Å", "top, eV": 3.58}, {"from": "F", "to": "E", "in which": "the guest moves 1.57 Å", "top, eV": 1.27}, {"from": "E", "to": "D", "in which": "the guest moves 0.78 Å", "top, eV": 0.9}, {"from": "D", "to": "C", "in which": "the guest moves 0.63 Å", "top, eV": 0.82}, {"from": "C", "to": "B", "in which": "the guest moves 1.75 Å", "top, eV": 1.11}, {"from": "B", "to": "A", "in which": "an atom of Ta moves 2.86 Å", "top, eV": 4.48}, {"from": "A", "to": "A", "in which": "the guest moves 0.84 Å", "top, eV": 0.09}]}, "run_times": ["r²SCAN relaxation of the perfect supercell, in our DFT code (135 atoms): 188 s on 16 vCPUs (AMD EPYC).", "r²SCAN single points at the full cutoff, on the fine mesh with a search for lower electronic states, and on the coarse mesh, in our DFT code (135 atoms): 647 s on 16 vCPUs (AMD EPYC).", "single points in PBEsol, RPBE, optB86b-vdW, in our DFT code (135 atoms): 196 s on 8 vCPUs (AMD EPYC).", "relaxations of a reference crystal or molecule in each functional, in our DFT code, 8 runs (1 to 9 atoms): 5 to 170 s each on 8 vCPUs (AMD EPYC).", "a search for forms and paths with the learned potential PET-MAD-S 1.6, which only proposes structures, 2 runs (136 atoms): 2,142 to 2,789 s each on 8 vCPUs (AMD EPYC).", "a stretch of the search for the lowest path, which is many r²SCAN relaxations and elastic bands, in our DFT code, 3 runs (136 atoms): 787 to 1,373 s each on one H100.", "a search for forms and paths with the learned potential PET-OMat-S 1.0, which only proposes structures (136 atoms): 2,466 s on 8 vCPUs (AMD EPYC).", "r²SCAN single points at the full cutoff, on the fine mesh with a search for lower electronic states, and on the coarse mesh, in our DFT code, 4 runs (136 atoms): 37 to 70 s each on one H100.", "single points in PBEsol, RPBE, optB86b-vdW, in our DFT code (136 atoms): 24 s on one H100."]}